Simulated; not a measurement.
{"material": "P6₃/mmc Zr₂N₂S(0001) on P-3m1 Hf₂N₂S(0001)", "family": "junctions of semiconductors and insulators", "design": {"substrate": "Hf2N2S", "film": "Zr2N2S", "fit": 1}, "method": "One abrupt interface between two stoichiometric slabs in vacuum, at 0 K, with the film strained to the substrate. Indices are on the axes of each space group's standard setting. Each crystal was relaxed beforehand in r²SCAN+rVV10 in VASP. The learned potential PET-MAD ranked its faces and endings, and with D3 chose the arrangement, and but for magnetic metals and some other magnets set the film's thinning and inner displacements and each slab's far face, which DFT holds as they are. r²SCAN+rVV10 in our DFT code (PAW, 480 eV, dipole correction) relaxed up to 6 Å on each side of the interface, and the same atoms of each slab alone, for up to three pairs of endings. The values are those of the pair with the highest work of separation less the cost of its two cuts, which is the potential's less what the bare slabs gain in DFT. Band edges are those of the unstrained bulk crystals in HSE06, plus any spin–orbit shift from r²SCAN in VASP, lined up by the atoms' potentials in each slab's middle, and followed to the interface along any field there.", "check_against_measurements": {"summary": "The valence offsets were compared with published measurements on 103 pairs, whatever face was measured, and the conduction offsets on 40, many of them derived from measured gaps. They were 0.91 and 0.93 eV off (root mean square). Half of the valence offsets were within 0.38 eV, but 19 missed by over 1 eV, and the worst by 3.9 eV. Sorted afterwards, those with a face that is said to be made neutral by a partly filled plane, or with a warning of a field, did no better than predicting no change, and those with a gap of over 6 eV were about 1.2 eV off. The work and the dipole are unchecked. About a fifth of the library was added after this comparison: most of its magnets, ordered alloys and semimetals, every crystal of over 24 atoms, and those with Pr, Nd or a noble gas.", "properties": {"valence offset": {"bar": "missed, with a mean error in a change of 0.92 eV, against a bar of 0.35 and 1.76 for predicting no change", "least_change_taken_as_resolved": "0.95 eV"}, "conduction offset": {"bar": "missed, with a mean error in a change of 0.70 eV, against a bar of 0.35 and 1.42 for predicting no change", "least_change_taken_as_resolved": "0.95 eV"}}}, "warnings": ["Nothing tests how far the two crystals would react in time, or whether this interface could be grown. Other faces, endings or oxygen contents can give very different values."], "substrate": {"formula": "Hf2N2S", "space_group": "P-3m1", "lattice_lengths_A": [3.571, 3.571, 6.394], "face": "(0001)", "cells_in_the_ending": 1, "outer_planes_before_relaxing": "N, Hf at 0.4 Å, S at 2.3 Å", "on_the_relaxed_bare_face": "each element's outermost atom lies at a depth of 0.0 Å for N, 0.5 Å for Hf and 2.4 Å for S", "hse06_gap_eV": 1.75, "r2scan_rvv10_gap_without_spin_orbit_coupling_eV": 1.18, "spin_orbit_coupling_included": true, "bare_ionisation_energy_eV": 6.06, "bare_electron_affinity_eV": 4.31}, "film": {"formula": "Zr2N2S", "space_group": "P6_3/mmc", "lattice_lengths_A": [3.612, 3.612, 12.842], "face": "(0001)", "cells_in_the_ending": 1, "outer_planes_before_relaxing": "N, Zr at 0.4 Å, S at 2.3 Å", "on_the_relaxed_bare_face": "each element's outermost atom lies at a depth of 0.0 Å for N, 0.5 Å for Zr and 2.4 Å for S", "note": "The lattice lengths are the unstrained crystal's, and the bare levels the strained film's.", "hse06_gap_eV": 1.43, "r2scan_rvv10_gap_without_spin_orbit_coupling_eV": 0.88, "spin_orbit_coupling_included": true, "bare_ionisation_energy_eV": 5.75, "bare_electron_affinity_eV": 4.32}, "fit": "1 cell of Zr₂N₂S(0001) on 1 of Hf₂N₂S(0001), with [2-1-10] along [11-20], in 11.0 Å² and 40 atoms; the film is strained by −1.1% and −1.1% in the plane and +0.9% along its normal", "values": {"valence_offset_eV": -0.14, "conduction_offset_eV": -0.46, "work_of_separation_J_per_m2": 3.35, "shortest_distance_across_A": 2.17, "interface_dipole_eV": -0.45, "alignment": "between types I and II, as the two valence edges are nearly level"}, "standard_errors": {}, "definitions": {"valence_offset_eV": "The film's valence edge less the substrate's.", "conduction_offset_eV": "The film's conduction edge less the substrate's.", "work_of_separation_J_per_m2": "The energy to part the interface into two relaxed slabs, with the film still strained.", "shortest_distance_across_A": "The shortest distance between an atom of the substrate and one of the film.", "interface_dipole_eV": "How far joining raises the film's levels against the substrate's, from where a common vacuum level puts them."}, "search": ["the learned potential PET-MAD, with D3's dispersion, relaxed 32 placings, and has a work of separation of 3.42 J/m² for this one", "Hf₂N₂S ends, before relaxing and in one cell of its face, in N, Hf at 0.4 Å, S at 2.3 Å", "Zr₂N₂S ends, before relaxing and in one cell of its face, in N, Zr at 0.4 Å, S at 2.3 Å"], "other_endings": [], "bonding": "shortest distance across 2.17 Å (N–Hf, the film's atom first); contacts within 1.17 times their covalent radii and 0.7 Å of both atoms' shortest: N–Hf 9.1 per nm² at 2.17 Å, Zr–N 9.1 per nm² at 2.20 Å", "structure": {"cell_A": [[3.571, 0.0, 0.0], [-1.785, 3.092, 0.0], [0.0, 0.0, 64.0]], "symbols": "N Hf S Hf N N Hf S Hf N N Hf S Hf N N Hf S Hf N N Zr S Zr N N Zr S Zr N N Zr S Zr N N Zr S Zr N", "substrate_atoms": 20, "positions_from_the_learned_potential_A": [[-0.0, 2.06, 7.09], [1.78, 1.03, 7.62], [0.0, 0.0, 9.51], [-0.0, 2.06, 11.4], [1.79, 1.03, 11.85], [-0.0, 2.06, 13.57], [1.79, 1.03, 14.01], [0.0, 0.0, 15.9], [-0.0, 2.06, 17.8], [1.79, 1.03, 18.24], [-0.0, 2.06, 19.96], [1.79, 1.03, 20.41], [0.0, 0.0, 22.3], [-0.0, 2.06, 24.19], [1.79, 1.03, 24.64], [-0.0, 2.06, 26.34], [1.79, 1.03, 26.8], [1.79, 3.09, 28.67], [0.0, 2.05, 30.57], [1.79, 1.02, 31.0], [1.79, 1.03, 56.91], [0.01, 2.06, 56.35], [-1.78, 3.09, 54.48], [0.0, 2.05, 52.58], [1.79, 1.02, 52.13], [0.01, 2.05, 50.38], [1.79, 1.02, 49.92], [-1.78, 3.08, 48.01], [1.79, 1.02, 46.11], [0.01, 2.05, 45.65], [1.79, 1.02, 43.9], [0.01, 2.05, 43.44], [-1.78, 3.08, 41.53], [0.01, 2.05, 39.63], [1.79, 1.02, 39.17], [0.0, 2.05, 37.43], [1.79, 1.02, 36.98], [1.79, 3.08, 35.08], [1.79, 1.03, 33.2], [0.0, 2.05, 32.72]], "relaxed_positions_A": [[-0.0, 2.06, 7.09], [1.78, 1.03, 7.62], [0.0, 0.0, 9.51], [-0.0, 2.06, 11.4], [1.79, 1.03, 11.85], [0.0, 2.06, 13.57], [1.79, 1.03, 14.01], [0.0, 0.0, 15.9], [0.0, 2.06, 17.8], [1.79, 1.03, 18.24], [0.0, 2.06, 19.96], [1.79, 1.03, 20.41], [0.0, 0.0, 22.3], [0.0, 2.06, 24.19], [1.79, 1.03, 24.64], [0.0, 2.06, 26.35], [1.79, 1.03, 26.8], [1.79, 3.09, 28.69], [0.0, 2.06, 30.59], [1.79, 1.03, 31.02], [1.79, 1.04, 56.98], [0.0, 2.06, 56.42], [-1.79, 3.09, 54.54], [-0.0, 2.06, 52.64], [1.79, 1.03, 52.19], [0.0, 2.06, 50.44], [1.79, 1.03, 49.98], [-1.78, 3.09, 48.07], [1.79, 1.03, 46.17], [0.0, 2.06, 45.71], [1.79, 1.03, 43.96], [0.0, 2.06, 43.5], [-1.78, 3.09, 41.59], [0.0, 2.06, 39.69], [1.79, 1.03, 39.23], [0.0, 2.06, 37.48], [1.79, 1.03, 37.02], [1.79, 3.09, 35.12], [1.79, 1.03, 33.22], [0.0, 2.06, 32.76]], "largest_force_eV_per_A": 0.012}, "run_times": ["structure search with the learned potential PET-MAD and D3 (40 atoms): 112 s on 16 vCPUs (AMD EPYC).", "r²SCAN+rVV10 potentials and edges of a bulk crystal in our DFT code, 2 runs (5 to 10 atoms): 5 to 8 s each on 16 vCPUs (AMD EPYC).", "HSE06 band edges of a bulk crystal in our DFT code, 2 runs (5 to 10 atoms): 7 to 9 s each on 16 vCPUs (AMD EPYC).", "r²SCAN+rVV10 relaxation of a slab in our DFT code, 3 runs (20 to 40 atoms): 35 to 363 s each on 16 vCPUs (Intel Xeon).", "r²SCAN+rVV10 single point of a slab in our DFT code, 3 runs (20 to 40 atoms): 19 to 180 s each on 16 vCPUs (Intel Xeon)."]}